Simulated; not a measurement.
{"material": "F-43m NiMnSb(110) on I-42d CdSnAs₂(110)", "family": "metals on semiconductors and insulators", "design": {"substrate": "CdSnAs2", "film": "NiMnSb", "fit": 1}, "method": "One abrupt interface between two stoichiometric slabs in vacuum, at 0 K, with the film strained to the substrate. Indices are on the axes of each space group's standard setting. Each crystal was relaxed beforehand in r²SCAN+rVV10 in VASP. The learned potential PET-MAD ranked its faces and endings, and with D3 chose the arrangement, and but for magnetic metals and some other magnets set the film's thinning and inner displacements and each slab's far face, which DFT holds as they are. r²SCAN+rVV10 in our DFT code (PAW, 480 eV, dipole correction) relaxed up to 6 Å on each side of the interface, and the same atoms of each slab alone, for up to three pairs of endings. The values are those of the pair with the highest work of separation less the cost of its two cuts, which is the potential's less what the bare slabs gain in DFT. Band edges are those of the unstrained bulk crystals in HSE06, plus any spin–orbit shift from r²SCAN in VASP, lined up by the atoms' potentials in each slab's middle, and followed to the interface along any field there.", "check_against_measurements": {"summary": "The barriers were compared with published measurements on 249 pairs, whatever face was measured and with a pair's two barriers related by its measured gap, and were 0.45 eV off for electrons and 0.53 for holes (root mean square), with the largest misses on wide gaps. Their differences between two substrates under one metal beat predicting none, though for electrons only narrowly without the gaps of over 5 eV, but those between two metals on one substrate didn't: they were 0.44 eV off against 0.38, though 70% of those measured at 0.2 eV or more had the right sign. The works were compared with those of 62 pairs, mostly from liquid drops on ceramics or glass and then raised by 28% (the median by which the solid metals' calculated surface energies exceed their liquids' measured surface tensions), and were 0.76 J/m² too high on average, most of all on nitrides, SiC and diamond, and their differences were worse than predicting none (1.04 against 0.54 J/m²). The dipole is unchecked. Where two metals' barriers were calculated to differ by 0.65 eV or more, the measured difference was typically a third of that, so a ranking of metals is the calculation's, and may not hold in real contacts. The 25 electron barriers that were calculated at 0.6 eV or less, with 1.5 eV or more for holes, were 0.5 eV too low on average. About a fifth of the library was added after this comparison: most of its magnets, ordered alloys and semimetals, every crystal of over 24 atoms, and those with Pr, Nd or a noble gas. Eleven electron barriers with those metals, seven of them Cr's, were then 0.77 eV off, or 0.43 without Cr on BN, which was 2.2 eV too low. Three more were stopped unfinished.", "properties": {"electron barrier": {"bar": "missed, with an error in a change of substrate of 0.63 eV, against a bar of 0.40 and 1.31 for predicting no change", "least_change_taken_as_resolved": "0.65 eV"}, "hole barrier": {"bar": "missed, with an error in a change of substrate of 0.80 eV, against a bar of 0.40 and 1.71 for predicting no change", "least_change_taken_as_resolved": "0.8 eV"}}, "failed": {"a barrier's change between two metals on one substrate": "an error of 0.44 eV, against a bar of 0.40 and 0.38 for predicting no change", "work of separation": "an error in a change of 1.04 J/m², against a bar of 0.45 and 0.54 for predicting no change"}}, "known_limit": "Against measurements of liquid metals on crystals with a gap, this method's works of separation did worse than predicting no change. They are those of ideal, clean faces, and can be many times the measured ones, above all on diamond, SiC and nitrides. Our DFT code often warns that a k-mesh, which is shifted off Γ, lacks the crystal's symmetry. For 107 bulk crystals with that warning, the HSE06 gaps were within 0.1 eV of VASP's. Its effect on the slabs is untested.", "warnings": ["r²SCAN often makes a magnetic metal's moments too large, as it may NiMnSb's.", "Nothing tests how far the two crystals would react in time, or whether this interface could be grown. Other faces, endings or oxygen contents can give very different values."], "caution": "Some of these results are doubtful; see the notes after them.", "substrate": {"formula": "CdSnAs2", "space_group": "I-42d", "lattice_lengths_A": [6.121, 6.121, 11.989], "face": "(110)", "cells_in_the_ending": 1, "outer_planes_before_relaxing": "CdSnAs₂, CdSnAs₂ at 2.2 Å", "on_the_relaxed_bare_face": "each element's outermost atom lies at a depth of 0.0 Å for As, 0.9 Å for Cd and 0.9 Å for Sn", "hse06_gap_eV": 0.19, "r2scan_rvv10_gap_without_spin_orbit_coupling_eV": 0.05, "spin_orbit_coupling_included": true, "bare_ionisation_energy_eV": 5.1, "bare_electron_affinity_eV": 4.9}, "film": {"formula": "NiMnSb", "space_group": "F-43m", "lattice_lengths_A": [5.867, 5.867, 5.867], "face": "(110)", "cells_in_the_ending": 1, "outer_planes_before_relaxing": "NiMnSb, NiMnSb at 2.1 Å", "on_the_relaxed_bare_face": "each element's outermost atom lies at a depth of 0.0 Å for Sb, 0.2 Å for Mn and 0.2 Å for Ni", "note": "The lattice lengths are the unstrained crystal's, and the bare levels the strained film's.", "bare_work_function_eV": 4.52}, "fit": "2 cells of NiMnSb(110) on 1 of CdSnAs₂(110), with [1-12] along [1-11], in 51.9 Å² and 80 atoms; the film is strained by +4.3% and +2.2% in the plane and −3.6% along its normal", "values": {"electron_barrier_eV": -0.36, "hole_barrier_eV": 0.56, "work_of_separation_J_per_m2": 1.75, "shortest_distance_across_A": 2.33, "interface_dipole_eV": -0.02}, "standard_errors": {"electron_barrier_eV": 0.36, "hole_barrier_eV": 0.36, "interface_dipole_eV": 0.36}, "definitions": {"electron_barrier_eV": "The substrate's conduction edge less the Fermi level.", "hole_barrier_eV": "The Fermi level less the substrate's valence edge.", "work_of_separation_J_per_m2": "The energy to part the interface into two relaxed slabs, with the film still strained.", "shortest_distance_across_A": "The shortest distance between an atom of the substrate and one of the film.", "interface_dipole_eV": "How far joining raises the film's levels against the substrate's, from where a common vacuum level puts them.", "standard_errors": "Rough allowances for tied endings, a field in a slab, charge in r²SCAN's bands or a semimetal's gap on the k-mesh. They aren't statistical, and leave out the method's own error."}, "search": ["the learned potential PET-MAD, with D3's dispersion, relaxed 32 placings, and has a work of separation of 2.07 J/m² for this one", "CdSnAs₂ ends, before relaxing and in one cell of its face, in CdSnAs₂, CdSnAs₂ at 2.2 Å", "NiMnSb ends, before relaxing and in one cell of its face, in NiMnSb, NiMnSb at 2.1 Å", "the potential has no spin, and was given Ti in place of Mn", "in the search, magnetic NiMnSb kept its bulk's structure throughout"], "other_endings": [], "bonding": "shortest distance across 2.33 Å (Ni–As, the film's atom first); contacts within 1.17 times their covalent radii and 0.7 Å of both atoms' shortest: Ni–As 3.9 per nm² at 2.33 Å, Mn–Cd 1.9 per nm² at 2.80 Å, Mn–As 7.7 per nm² at 2.81–2.99 Å, Mn–Sn 1.9 per nm² at 2.85 Å, Sb–Sn 1.9 per nm² at 2.87 Å, Sb–Cd 1.9 per nm² at 2.87 Å", "magnetism": ["bulk NiMnSb is ferromagnetic, with 3.9 µB on Mn and 4.0 µB for each formula unit, which came lowest from 9 collinear starts in VASP's r²SCAN before it was relaxed, by 77 meV for each magnetic atom; longer and non-collinear orders weren't tried, and the real crystal's may differ", "in our DFT code's spheres, which differ from VASP's, its magnetic atoms nearest the interface have 4.0 µB on Mn, against 4.0 µB on Mn at the bare face; inside the slab they have 3.9 µB on Mn", "with spins started as in the bulk, the joined cell has 49.8 µB, and its parts 49.7"], "moments_of_the_structures_atoms_bohr_magnetons": [0.0, 0.0, -0.0, 0.0, 0.0, 0.0, -0.0, 0.0, 0.0, -0.0, 0.0, 0.0, 0.0, 0.0, 0.0, 0.0, 0.0, 0.0, 0.0, 0.0, -0.0, 0.0, 0.0, 0.0, 0.0, -0.0, 0.0, 0.0, 0.0, 0.0, 0.0, -0.0, -0.0, 0.0, 0.0, 0.0, -0.0, 0.0, 0.0, 0.02, -0.0, -0.0, 0.0, -0.01, 4.07, 0.09, -0.11, 3.9, 0.15, -0.04, 3.9, 0.2, -0.06, 3.93, 0.19, -0.06, 3.92, 0.15, -0.05, 4.0, 0.15, -0.06, 4.07, 0.09, -0.11, 3.9, 0.15, -0.04, 3.89, 0.2, -0.06, 3.91, 0.18, -0.06, 3.89, 0.18, -0.06, 3.98, 0.13, -0.04], "structure": {"cell_A": [[7.394, 0.0, 0.0], [-2.326, 7.018, 0.0], [0.0, 0.0, 48.0]], "symbols": "As Cd Sn As As Cd Sn As As Cd Sn As As Cd Sn As As Cd Sn As As Cd Sn As As Cd Sn As As Cd Sn As As Cd Sn As As Cd Sn As As Cd Sn As Mn Ni Sb Mn Ni Sb Mn Ni Sb Mn Ni Sb Mn Ni Sb Mn Ni Sb Mn Ni Sb Mn Ni Sb Mn Ni Sb Mn Ni Sb Mn Ni Sb Mn Ni Sb", "substrate_atoms": 44, "positions_from_the_learned_potential_A": [[2.46, 6.3, 6.91], [2.22, 3.85, 7.77], [6.97, 0.18, 7.77], [-0.15, 2.71, 7.18], [-1.07, 6.18, 9.46], [1.46, 6.98, 9.3], [6.2, 3.55, 9.43], [3.75, 2.62, 9.5], [0.03, 2.66, 11.6], [7.38, 0.01, 11.65], [2.51, 3.5, 11.63], [2.56, 6.13, 11.6], [3.74, 2.62, 13.76], [-1.16, 3.51, 13.78], [1.37, 7.02, 13.78], [-1.1, 6.16, 13.8], [2.6, 6.16, 15.92], [2.53, 3.51, 15.94], [-2.33, 7.02, 15.94], [0.04, 2.62, 15.96], [-1.12, 6.13, 18.09], [1.37, 7.02, 18.11], [-1.16, 3.51, 18.11], [3.76, 2.65, 18.13], [0.06, 2.65, 20.25], [-2.33, 7.02, 20.27], [2.53, 3.51, 20.27], [2.57, 6.13, 20.29], [3.74, 2.62, 22.42], [-1.16, 3.51, 22.44], [1.37, 7.02, 22.44], [-1.1, 6.16, 22.45], [2.58, 6.18, 24.62], [2.44, 3.56, 24.48], [5.05, 7.02, 24.56], [-0.01, 2.61, 24.69], [-1.04, 6.06, 26.65], [3.74, 0.01, 26.83], [6.16, 3.45, 26.85], [3.67, 2.64, 26.66], [-0.11, 2.59, 29.16], [-2.29, 6.91, 28.67], [2.51, 3.63, 28.72], [2.51, 6.36, 29.14], [5.06, 4.28, 41.09], [-2.28, 6.92, 41.09], [2.63, 6.04, 41.09], [1.36, 4.28, 39.09], [-1.12, 3.41, 39.09], [-1.06, 6.04, 39.09], [5.06, 4.28, 37.09], [-2.28, 6.92, 37.09], [0.1, 2.53, 37.09], [1.36, 4.28, 35.09], [-1.12, 3.41, 35.09], [-1.06, 6.04, 35.09], [5.06, 4.28, 33.09], [-2.28, 6.92, 33.09], [0.1, 2.53, 33.09], [6.22, 0.77, 31.09], [-1.12, 3.41, 31.09], [-1.06, 6.04, 31.09], [2.53, 0.77, 41.09], [2.58, 3.41, 41.09], [0.1, 2.53, 41.09], [6.22, 0.77, 39.09], [1.42, 6.92, 39.09], [3.8, 2.53, 39.09], [2.53, 0.77, 37.09], [2.58, 3.41, 37.09], [2.63, 6.04, 37.09], [6.22, 0.77, 35.09], [1.42, 6.92, 35.09], [3.8, 2.53, 35.09], [2.53, 0.77, 33.09], [2.58, 3.41, 33.09], [2.63, 6.04, 33.09], [1.36, 4.28, 31.09], [1.42, 6.92, 31.09], [3.8, 2.53, 31.09]], "relaxed_positions_A": [[2.46, 6.3, 6.91], [2.22, 3.85, 7.77], [6.97, 0.18, 7.77], [-0.15, 2.71, 7.18], [-1.07, 6.18, 9.46], [1.46, 6.98, 9.3], [6.2, 3.55, 9.43], [3.75, 2.62, 9.5], [0.03, 2.66, 11.6], [7.38, 0.01, 11.65], [2.51, 3.5, 11.63], [2.56, 6.13, 11.6], [3.74, 2.62, 13.76], [-1.16, 3.51, 13.78], [1.37, 7.02, 13.78], [-1.1, 6.16, 13.8], [2.6, 6.16, 15.92], [2.53, 3.51, 15.94], [-2.33, 7.02, 15.94], [0.04, 2.62, 15.96], [-1.12, 6.13, 18.09], [1.37, 7.02, 18.11], [-1.16, 3.51, 18.11], [3.76, 2.65, 18.13], [0.06, 2.65, 20.25], [-2.33, 7.02, 20.27], [2.53, 3.51, 20.27], [2.57, 6.13, 20.29], [3.74, 2.62, 22.42], [-1.16, 3.51, 22.44], [1.37, 7.02, 22.44], [-1.1, 6.16, 22.45], [2.58, 6.17, 24.59], [2.47, 3.53, 24.52], [5.05, 7.02, 24.56], [-0.0, 2.61, 24.66], [-1.04, 6.07, 26.61], [3.77, -0.01, 26.85], [6.2, 3.46, 26.85], [3.72, 2.63, 26.67], [-0.02, 2.64, 29.1], [-2.31, 6.9, 28.66], [2.59, 3.55, 28.8], [2.47, 6.22, 29.14], [5.05, 4.3, 41.15], [-2.3, 6.93, 41.15], [2.62, 6.05, 41.15], [1.35, 4.3, 39.15], [-1.13, 3.42, 39.15], [-1.08, 6.05, 39.15], [5.05, 4.3, 37.15], [-2.3, 6.93, 37.15], [0.08, 2.54, 37.15], [1.31, 4.32, 35.12], [-1.14, 3.43, 35.1], [-1.06, 6.03, 35.11], [5.04, 4.32, 33.04], [-2.32, 6.95, 33.1], [0.11, 2.51, 33.09], [6.19, 0.77, 31.02], [-1.1, 3.4, 31.03], [-1.05, 6.04, 31.1], [2.51, 0.79, 41.15], [2.56, 3.42, 41.15], [0.08, 2.54, 41.15], [6.21, 0.79, 39.15], [1.4, 6.93, 39.15], [3.78, 2.54, 39.15], [2.51, 0.79, 37.15], [2.56, 3.42, 37.15], [2.62, 6.05, 37.15], [6.17, 0.82, 35.14], [1.39, 6.94, 35.11], [3.8, 2.53, 35.1], [2.48, 0.8, 33.06], [2.55, 3.43, 33.08], [2.66, 6.03, 33.12], [1.23, 4.4, 31.16], [1.42, 6.92, 31.09], [3.87, 2.48, 31.13]], "largest_force_eV_per_A": 0.057}, "notes_on_the_results": {"warnings": ["r²SCAN inverts CdSnAs₂'s bands, at least with spin–orbit coupling, so its shifts are those of its p and s levels at Γ, which were told apart once beforehand. Its edges are less sure for that.", "The Fermi level has reached r²SCAN's own conduction band, whose carriers hold it back, so the barriers are less sure. The edges are read just behind the relaxed atoms.", "A negative barrier's size isn't reliable, since the edges were corrected after the charge had settled, and the k-mesh misses the band's extremum. It means that there is little or no barrier, and that the other is about the gap."]}, "run_times": ["structure search with the learned potential PET-MAD and D3 (80 atoms): 129 s on 16 vCPUs (AMD EPYC).", "r²SCAN+rVV10 potentials and edges of a bulk crystal in our DFT code (8 atoms): 7 s on 16 vCPUs (AMD EPYC).", "HSE06 band edges of a bulk crystal in our DFT code (8 atoms): 13 s on 16 vCPUs (AMD EPYC).", "r²SCAN+rVV10 relaxation of a slab in our DFT code, 3 runs (36 to 80 atoms): 76 to 692 s each on 16 vCPUs (AMD EPYC, Intel Xeon).", "r²SCAN+rVV10 single point of a slab in our DFT code (80 atoms): 382 s on 60 vCPUs (AMD EPYC).", "r²SCAN+rVV10 single point of a slab in our DFT code, 2 runs (36 to 44 atoms): 122 to 164 s each on 16 vCPUs (AMD EPYC)."]}